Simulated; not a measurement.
{"material": "P6₃/mmc V₂AlC(0001) on C2/c Bi₂Ti₄O₁₁(201)", "family": "metals on semiconductors and insulators", "design": {"substrate": "Bi2Ti4O11", "film": "V2AlC", "fit": 1}, "method": "One abrupt interface between two stoichiometric slabs in vacuum, at 0 K, with the film strained to the substrate. Indices are on the axes of each space group's standard setting. Each crystal was relaxed beforehand in r²SCAN+rVV10 in VASP. The learned potential PET-MAD ranked its faces and endings, and with D3 chose the arrangement, and but for magnetic metals and some other magnets set the film's thinning and inner displacements and each slab's far face, which DFT holds as they are. r²SCAN+rVV10 in our DFT code (PAW, 480 eV, dipole correction) relaxed up to 6 Å on each side of the interface, and the same atoms of each slab alone, for up to three pairs of endings. The values are those of the pair with the highest work of separation less the cost of its two cuts, which is the potential's less what the bare slabs gain in DFT. Band edges are those of the unstrained bulk crystals in HSE06, plus any spin–orbit shift from r²SCAN in VASP, lined up by the atoms' potentials in each slab's middle, and followed to the interface along any field there.", "check_against_measurements": {"summary": "The barriers were compared with published measurements on 249 pairs, whatever face was measured and with a pair's two barriers related by its measured gap, and were 0.45 eV off for electrons and 0.53 for holes (root mean square), with the largest misses on wide gaps. Their differences between two substrates under one metal beat predicting none, though for electrons only narrowly without the gaps of over 5 eV, but those between two metals on one substrate didn't: they were 0.44 eV off against 0.38, though 70% of those measured at 0.2 eV or more had the right sign. The works were compared with those of 62 pairs, mostly from liquid drops on ceramics or glass and then raised by 28% (the median by which the solid metals' calculated surface energies exceed their liquids' measured surface tensions), and were 0.76 J/m² too high on average, most of all on nitrides, SiC and diamond, and their differences were worse than predicting none (1.04 against 0.54 J/m²). The dipole is unchecked. Where two metals' barriers were calculated to differ by 0.65 eV or more, the measured difference was typically a third of that, so a ranking of metals is the calculation's, and may not hold in real contacts. The 25 electron barriers that were calculated at 0.6 eV or less, with 1.5 eV or more for holes, were 0.5 eV too low on average. About a fifth of the library was added after this comparison: most of its magnets, ordered alloys and semimetals, every crystal of over 24 atoms, and those with Pr, Nd or a noble gas. Eleven electron barriers with those metals, seven of them Cr's, were then 0.77 eV off, or 0.43 without Cr on BN, which was 2.2 eV too low. Three more were stopped unfinished.", "properties": {"electron barrier": {"bar": "missed, with an error in a change of substrate of 0.63 eV, against a bar of 0.40 and 1.31 for predicting no change", "least_change_taken_as_resolved": "0.65 eV"}, "hole barrier": {"bar": "missed, with an error in a change of substrate of 0.80 eV, against a bar of 0.40 and 1.71 for predicting no change", "least_change_taken_as_resolved": "0.8 eV"}}, "failed": {"a barrier's change between two metals on one substrate": "an error of 0.44 eV, against a bar of 0.40 and 0.38 for predicting no change", "work of separation": "an error in a change of 1.04 J/m², against a bar of 0.45 and 0.54 for predicting no change"}}, "known_limit": "Against measurements of liquid metals on crystals with a gap, this method's works of separation did worse than predicting no change. They are those of ideal, clean faces, and can be many times the measured ones, above all on diamond, SiC and nitrides. Our DFT code often warns that a k-mesh, which is shifted off Γ, lacks the crystal's symmetry. For 107 bulk crystals with that warning, the HSE06 gaps were within 0.1 eV of VASP's. Its effect on the slabs is untested.", "warnings": ["Only those faces of Bi₂Ti₄O₁₁ that have small cells were tried, so it may have one of lower energy.", "Nothing tests how far the two crystals would react in time, or whether this interface could be grown. Other faces, endings or oxygen contents can give very different values."], "caution": "Some of these results are doubtful; see the notes after them.", "substrate": {"formula": "Bi2Ti4O11", "space_group": "C2/c", "lattice_lengths_A": [14.6, 3.801, 14.941], "face": "(201)", "cells_in_the_ending": 1, "outer_planes_before_relaxing": "O, O₂ at 0.5 Å, BiTiO₂ at 1.0 Å, Ti₂O₂ at 1.5 Å", "on_the_relaxed_bare_face": "each element's outermost atom lies at a depth of 0.0 Å for O, 0.8 Å for Bi and 1.1 Å for Ti", "hse06_gap_eV": 3.56, "r2scan_rvv10_gap_without_spin_orbit_coupling_eV": 2.52, "spin_orbit_coupling_included": true, "bare_ionisation_energy_eV": 8.03, "bare_electron_affinity_eV": 4.47}, "film": {"formula": "V2AlC", "space_group": "P6_3/mmc", "lattice_lengths_A": [2.88, 2.88, 13.097], "face": "(0001)", "cells_in_the_ending": 1, "outer_planes_before_relaxing": "V, C at 1.1 Å, V at 2.3 Å", "on_the_relaxed_bare_face": "each element's outermost atom lies at a depth of 0.0 Å for V, 1.1 Å for C and 4.4 Å for Al", "note": "The lattice lengths are the unstrained crystal's, and the bare levels the strained film's.", "bare_work_function_eV": 4.87}, "fit": "18 cells of V₂AlC(0001) on 2 of Bi₂Ti₄O₁₁(201), with [5-1-40] along [010], in 129.1 Å² and 348 atoms; the film is strained by +4.0% and −4.0% in the plane and +0.1% along its normal", "values": {"electron_barrier_eV": 0.37, "hole_barrier_eV": 3.19, "work_of_separation_J_per_m2": 2.78, "shortest_distance_across_A": 1.93, "interface_dipole_eV": 0.03}, "standard_errors": {"electron_barrier_eV": 0.2, "hole_barrier_eV": 0.2, "interface_dipole_eV": 0.2}, "definitions": {"electron_barrier_eV": "The substrate's conduction edge less the Fermi level.", "hole_barrier_eV": "The Fermi level less the substrate's valence edge.", "work_of_separation_J_per_m2": "The energy to part the interface into two relaxed slabs, with the film still strained.", "shortest_distance_across_A": "The shortest distance between an atom of the substrate and one of the film.", "interface_dipole_eV": "How far joining raises the film's levels against the substrate's, from where a common vacuum level puts them.", "standard_errors": "Rough allowances for tied endings, a field in a slab, charge in r²SCAN's bands or a semimetal's gap on the k-mesh. They aren't statistical, and leave out the method's own error."}, "search": ["the learned potential PET-MAD, with D3's dispersion, relaxed 32 placings of 2 pairs of endings, and has a work of separation of 3.45 J/m² for this one", "Bi₂Ti₄O₁₁ ends, before relaxing and in one cell of its face, in O, O₂ at 0.5 Å, BiTiO₂ at 1.0 Å, Ti₂O₂ at 1.5 Å", "V₂AlC ends, before relaxing and in one cell of its face, in V, C at 1.1 Å, V at 2.3 Å"], "other_endings": [], "bonding": "shortest distance across 1.93 Å (V–O, the film's atom first); contacts within 1.17 times their covalent radii and 0.7 Å of both atoms' shortest: V–O 18.6 per nm² at 1.93–2.31 Å, V–Ti 2.3 per nm² at 2.52–2.80 Å, V–Bi 1.5 per nm² at 2.63–2.68 Å", "structure": {"cell_A": [[-7.603, 0.0, 0.0], [-1.901, -16.979, 0.0], [0.0, 0.0, 44.8]], "symbols": "O O O Bi O Ti O Ti O Ti O Ti O Bi O O O O O O Bi O Ti O Ti O Ti O Ti O Bi O O O O O O Bi O Ti O Ti O Ti O Ti O Bi O O O O O O Bi O Ti O Ti O Ti O Ti O Bi O O O O O O Bi O Ti O Ti O Ti O Ti O Bi O O O O O O Bi O Ti O Ti O Ti O Ti O Bi O O O O O O Bi O Ti O Ti O Ti O Ti O Bi O O O O O O Bi O Ti O Ti O Ti O Ti O Bi O O O O O O Bi O Ti O Ti O Ti O Ti O Bi O O O O O O Bi O Ti O Ti O Ti O Ti O Bi O O O O O O Bi O Ti O Ti O Ti O Ti O Bi O O O O O O Bi O Ti O Ti O Ti O Ti O Bi O O O Al V C V Al V C V Al V C V Al V C V Al V C V Al V C V Al V C V Al V C V Al V C V Al V C V Al V C V Al V C V Al V C V Al V C V Al V C V Al V C V Al V C V Al V C V Al V C V Al V C V Al V C V Al V C V Al V C V Al V C V Al V C V Al V C V Al V C V Al V C V Al V C V Al V C V Al V C V Al V C V Al V C V Al V C V Al V C V Al V C V", "substrate_atoms": 204, "positions_from_the_learned_potential_A": [[-4.66, -8.22, 6.87], [-4.87, -11.52, 7.21], [-2.75, -14.25, 7.43], [-3.27, -10.18, 7.66], [-4.73, -16.39, 7.76], [-2.85, -15.93, 8.03], [-4.73, -1.06, 7.96], [-6.63, -4.98, 8.61], [-6.64, -3.21, 8.1], [-6.63, -1.37, 8.34], [-4.74, -5.29, 8.31], [-4.75, -7.41, 8.36], [-6.64, -6.95, 8.52], [-5.07, -13.04, 8.64], [-4.64, -9.24, 9.16], [-2.91, -11.75, 9.33], [-2.84, -15.54, 9.78], [-6.64, -1.22, 10.12], [-6.63, -4.78, 10.46], [-4.77, -7.25, 10.68], [-4.61, -3.37, 11.18], [-2.81, -9.49, 11.16], [-4.67, -9.19, 11.06], [-4.73, -11.18, 11.28], [-2.85, -15.19, 11.56], [-2.77, -13.41, 11.52], [-2.84, -11.49, 11.48], [-4.74, -15.59, 11.79], [-6.61, -0.55, 11.9], [-4.74, -0.35, 11.94], [-6.27, -6.49, 11.98], [-6.7, -2.52, 12.32], [-4.72, -4.99, 12.53], [-4.75, -8.63, 12.91], [-2.85, -11.38, 13.32], [-2.88, -15.03, 13.69], [-6.6, -0.52, 13.9], [-5.01, -13.67, 14.24], [-4.76, -2.75, 14.32], [-6.68, -2.46, 14.33], [-6.66, -4.45, 14.47], [-4.75, -8.49, 14.71], [-4.84, -6.64, 14.71], [-4.75, -4.79, 14.72], [-2.86, -8.82, 14.96], [-2.88, -10.81, 15.09], [-4.76, -10.52, 15.11], [-3.11, -16.58, 15.19], [-2.8, -12.75, 15.53], [-4.78, -15.22, 15.74], [-6.65, -1.89, 16.11], [-4.75, -4.64, 16.52], [-4.72, -8.28, 16.9], [-2.9, -10.75, 17.11], [-6.4, -6.93, 17.44], [-4.74, -12.99, 17.52], [-2.82, -12.69, 17.54], [-2.84, -14.69, 17.68], [-6.65, -1.74, 17.92], [-4.66, -16.87, 17.92], [-4.75, -15.02, 17.93], [-4.74, -2.07, 18.16], [-4.72, -4.06, 18.3], [-6.64, -3.77, 18.32], [-4.5, -9.83, 18.4], [-4.8, -6.0, 18.74], [-6.62, -8.47, 18.94], [-2.85, -12.12, 19.32], [-4.75, -14.87, 19.73], [-6.68, -1.53, 20.11], [-4.71, -4.0, 20.32], [-4.97, -0.19, 20.71], [-6.66, -6.17, 20.77], [-4.78, -5.97, 20.69], [-4.76, -7.91, 20.93], [-2.84, -11.98, 21.07], [-2.92, -10.07, 21.11], [-6.67, -8.28, 21.05], [-4.76, -12.3, 21.39], [-4.77, -14.29, 21.45], [-2.84, -13.94, 21.38], [-6.69, -3.22, 21.44], [-4.85, -16.34, 21.82], [-4.9, -1.86, 22.18], [-4.7, -5.3, 22.56], [-6.74, -8.18, 22.99], [-2.91, -11.57, 23.29], [-4.42, -14.48, 23.36], [-4.72, -10.23, 23.62], [-2.89, -16.67, 23.71], [-4.89, -16.3, 23.75], [-6.72, -1.41, 24.67], [-4.65, -5.13, 24.32], [-4.39, -3.38, 24.83], [-4.8, -1.57, 24.44], [-6.6, -5.18, 24.77], [-6.57, -7.28, 24.56], [-4.66, -7.04, 24.92], [-3.02, -13.33, 24.55], [-2.28, -9.07, 25.29], [-4.34, -10.89, 25.71], [-4.78, -16.45, 25.77], [-8.46, -8.22, 6.87], [-8.67, -11.52, 7.21], [-6.55, -14.25, 7.43], [-7.08, -10.18, 7.66], [-8.53, -16.39, 7.76], [-6.66, -15.93, 8.03], [-0.93, -1.06, 7.96], [-2.83, -4.98, 8.61], [-2.84, -3.21, 8.1], [-2.83, -1.37, 8.34], [-0.94, -5.29, 8.31], [-0.95, -7.41, 8.36], [-2.84, -6.95, 8.52], [-8.87, -13.04, 8.64], [-8.44, -9.24, 9.16], [-6.71, -11.75, 9.33], [-6.64, -15.54, 9.78], [-2.84, -1.22, 10.12], [-2.83, -4.78, 10.46], [-0.96, -7.25, 10.68], [-0.81, -3.37, 11.18], [-6.61, -9.49, 11.16], [-8.47, -9.19, 11.06], [-8.53, -11.18, 11.28], [-6.65, -15.19, 11.56], [-6.57, -13.41, 11.52], [-6.64, -11.49, 11.48], [-8.55, -15.59, 11.79], [-2.81, -0.55, 11.9], [-0.94, -0.35, 11.94], [-2.47, -6.49, 11.98], [-2.9, -2.52, 12.32], [-0.92, -4.99, 12.53], [-8.56, -8.63, 12.91], [-6.65, -11.38, 13.32], [-6.68, -15.03, 13.69], [-2.8, -0.52, 13.9], [-8.81, -13.67, 14.24], [-0.96, -2.75, 14.32], [-2.88, -2.46, 14.33], [-2.86, -4.45, 14.47], [-0.95, -8.49, 14.71], [-1.04, -6.64, 14.71], [-0.95, -4.79, 14.72], [-6.66, -8.82, 14.96], [-6.68, -10.81, 15.09], [-8.57, -10.52, 15.11], [-6.91, -16.58, 15.19], [-6.6, -12.75, 15.53], [-8.58, -15.22, 15.74], [-2.85, -1.89, 16.11], [-0.95, -4.64, 16.52], [-8.52, -8.28, 16.9], [-6.7, -10.75, 17.11], [-2.6, -6.93, 17.44], [-8.54, -12.99, 17.52], [-6.62, -12.69, 17.54], [-6.64, -14.69, 17.68], [-2.85, -1.74, 17.92], [-8.46, -16.87, 17.92], [-8.55, -15.02, 17.93], [-0.94, -2.07, 18.16], [-0.92, -4.06, 18.3], [-2.84, -3.77, 18.32], [-8.3, -9.83, 18.4], [-1.0, -6.0, 18.74], [-2.82, -8.47, 18.94], [-6.65, -12.12, 19.32], [-8.55, -14.87, 19.73], [-2.88, -1.53, 20.11], [-0.97, -4.02, 20.31], [-1.13, -0.24, 20.62], [-2.86, -6.19, 20.73], [-0.99, -5.89, 20.7], [-0.94, -7.91, 20.85], [-6.65, -11.97, 21.1], [-6.71, -10.07, 21.03], [-2.82, -8.27, 21.01], [-8.54, -12.23, 21.51], [-8.58, -14.35, 21.5], [-6.67, -13.97, 21.59], [-3.07, -3.11, 21.56], [-8.52, -16.25, 21.97], [-0.84, -1.86, 22.15], [-0.92, -5.29, 22.59], [-2.75, -8.01, 22.88], [-6.5, -11.35, 23.33], [-8.93, -14.35, 23.49], [-8.47, -10.4, 23.67], [-6.77, -16.64, 23.85], [-8.67, -16.1, 24.04], [-2.9, -1.3, 23.86], [-0.9, -4.96, 24.35], [-1.27, -3.2, 24.89], [-1.02, -1.53, 24.02], [-2.71, -5.46, 24.81], [-2.73, -7.44, 24.57], [-0.8, -6.87, 25.24], [-6.63, -13.75, 24.93], [-6.61, -9.0, 25.68], [-8.59, -11.38, 25.63], [-2.09, -15.58, 25.77], [-6.21, -6.18, 37.93], [-4.58, -6.52, 35.73], [-5.25, -4.96, 34.61], [-6.25, -6.23, 33.47], [-4.6, -6.57, 31.32], [-6.25, -6.2, 29.14], [-5.22, -4.97, 27.94], [-4.58, -6.63, 26.93], [-1.25, -7.13, 37.93], [-7.21, -7.46, 35.73], [-7.89, -5.9, 34.61], [-1.28, -7.17, 33.47], [-7.24, -7.51, 31.32], [-1.28, -7.13, 29.18], [-7.89, -5.9, 27.96], [-7.27, -7.56, 26.98], [-3.89, -8.07, 37.93], [-2.25, -8.41, 35.73], [-2.93, -6.84, 34.61], [-3.92, -8.11, 33.47], [-2.28, -8.46, 31.32], [-3.96, -8.12, 29.19], [-2.94, -6.85, 28.08], [-2.3, -8.47, 27.07], [-6.53, -9.01, 37.93], [-4.89, -9.35, 35.73], [-5.57, -7.79, 34.61], [-6.56, -9.06, 33.47], [-4.92, -9.4, 31.32], [-6.57, -9.04, 29.23], [-5.6, -7.79, 28.08], [-5.02, -9.41, 26.96], [-1.57, -9.95, 37.93], [-7.53, -10.29, 35.73], [-8.21, -8.73, 34.61], [-1.6, -10.0, 33.47], [-7.56, -10.34, 31.32], [-1.64, -10.0, 29.25], [-8.25, -8.76, 28.13], [-7.6, -10.3, 27.01], [-4.21, -10.9, 37.93], [-2.57, -11.24, 35.73], [-3.25, -9.67, 34.61], [-4.24, -10.94, 33.47], [-2.6, -11.29, 31.32], [-4.27, -10.94, 29.22], [-3.3, -9.7, 28.09], [-2.55, -11.25, 26.98], [-6.85, -11.84, 37.93], [-5.21, -12.18, 35.73], [-5.89, -10.62, 34.61], [-6.88, -11.89, 33.47], [-5.24, -12.23, 31.32], [-6.87, -11.87, 29.25], [-5.93, -10.62, 28.1], [-5.19, -12.18, 26.99], [-1.88, -12.78, 37.93], [-7.85, -13.12, 35.73], [-8.53, -11.56, 34.61], [-1.92, -12.83, 33.47], [-7.88, -13.17, 31.32], [-1.94, -12.82, 29.25], [-8.55, -11.51, 28.24], [-7.9, -12.94, 27.04], [-4.52, -13.73, 37.93], [-2.89, -14.07, 35.73], [-3.56, -12.5, 34.61], [-4.56, -13.77, 33.47], [-2.91, -14.12, 31.32], [-4.55, -13.75, 29.21], [-3.56, -12.49, 28.09], [-2.79, -14.11, 27.06], [-7.16, -14.67, 37.93], [-5.53, -15.01, 35.73], [-6.2, -13.45, 34.61], [-7.2, -14.72, 33.47], [-5.55, -15.06, 31.32], [-7.16, -14.71, 29.21], [-6.21, -13.42, 28.13], [-5.45, -15.02, 27.0], [-2.2, -15.61, 37.93], [-8.17, -15.95, 35.73], [-8.84, -14.39, 34.61], [-2.23, -15.66, 33.47], [-8.19, -16.0, 31.32], [-2.19, -15.7, 29.22], [-8.8, -14.33, 28.15], [-8.17, -15.8, 26.98], [-4.84, -16.56, 37.93], [-3.2, -16.9, 35.73], [-3.88, -15.33, 34.61], [-4.87, -16.6, 33.47], [-3.23, -16.95, 31.32], [-4.83, -16.64, 29.21], [-3.84, -15.32, 28.15], [-3.19, -16.8, 26.92], [-5.58, -0.52, 37.93], [-3.94, -0.86, 35.73], [-6.52, -16.28, 34.61], [-5.61, -0.57, 33.47], [-3.97, -0.91, 31.32], [-5.58, -0.58, 29.13], [-6.49, -16.24, 28.08], [-3.87, -0.73, 26.94], [-0.62, -1.47, 37.93], [-6.58, -1.8, 35.73], [-7.26, -0.24, 34.61], [-0.65, -1.51, 33.47], [-6.61, -1.85, 31.32], [-0.61, -1.54, 29.06], [-7.21, -0.22, 28.0], [-6.54, -1.67, 26.76], [-3.26, -2.41, 37.93], [-1.62, -2.75, 35.73], [-2.3, -1.18, 34.61], [-3.29, -2.45, 33.47], [-1.65, -2.8, 31.32], [-3.26, -2.48, 29.07], [-2.24, -1.21, 27.96], [-1.54, -2.78, 26.79], [-5.9, -3.35, 37.93], [-4.26, -3.69, 35.73], [-4.94, -2.13, 34.61], [-5.93, -3.4, 33.47], [-4.29, -3.74, 31.32], [-5.95, -3.39, 29.05], [-4.93, -2.1, 27.96], [-4.3, -3.59, 26.81], [-0.93, -4.3, 37.93], [-6.9, -4.63, 35.73], [-7.58, -3.07, 34.61], [-0.97, -4.34, 33.47], [-6.93, -4.68, 31.32], [-0.97, -4.33, 29.03], [-7.52, -3.09, 27.8], [-6.81, -4.75, 26.81], [-3.57, -5.24, 37.93], [-1.94, -5.58, 35.73], [-2.61, -4.01, 34.61], [-3.61, -5.28, 33.47], [-1.96, -5.63, 31.32], [-3.6, -5.23, 29.08], [-2.61, -4.04, 27.81], [-1.96, -5.74, 26.8]], "relaxed_positions_A": [[-4.66, -8.22, 6.87], [-4.87, -11.52, 7.21], [-2.75, -14.25, 7.43], [-3.27, -10.18, 7.66], [-4.73, -16.39, 7.76], [-2.85, -15.93, 8.03], [-4.73, -1.06, 7.96], [-6.63, -4.98, 8.61], [-6.64, -3.21, 8.1], [-6.63, -1.37, 8.34], [-4.74, -5.29, 8.31], [-4.75, -7.41, 8.36], [-6.64, -6.95, 8.52], [-5.07, -13.04, 8.64], [-4.64, -9.24, 9.16], [-2.91, -11.75, 9.33], [-2.84, -15.54, 9.78], [-6.64, -1.22, 10.12], [-6.63, -4.78, 10.46], [-4.77, -7.25, 10.68], [-4.61, -3.37, 11.18], [-2.81, -9.49, 11.16], [-4.67, -9.19, 11.06], [-4.73, -11.18, 11.28], [-2.85, -15.19, 11.56], [-2.77, -13.41, 11.52], [-2.84, -11.49, 11.48], [-4.74, -15.59, 11.79], [-6.61, -0.55, 11.9], [-4.74, -0.35, 11.94], [-6.27, -6.49, 11.98], [-6.7, -2.52, 12.32], [-4.72, -4.99, 12.53], [-4.75, -8.63, 12.91], [-2.85, -11.38, 13.32], [-2.88, -15.03, 13.69], [-6.6, -0.52, 13.9], [-5.01, -13.67, 14.24], [-4.76, -2.75, 14.32], [-6.68, -2.46, 14.33], [-6.66, -4.45, 14.47], [-4.75, -8.49, 14.71], [-4.84, -6.64, 14.71], [-4.75, -4.79, 14.72], [-2.86, -8.82, 14.96], [-2.88, -10.81, 15.09], [-4.76, -10.52, 15.11], [-3.11, -16.58, 15.19], [-2.8, -12.75, 15.53], [-4.78, -15.22, 15.74], [-6.65, -1.89, 16.11], [-4.75, -4.64, 16.52], [-4.72, -8.28, 16.9], [-2.9, -10.75, 17.11], [-6.4, -6.93, 17.44], [-4.74, -12.99, 17.52], [-2.82, -12.69, 17.54], [-2.84, -14.69, 17.68], [-6.65, -1.74, 17.92], [-4.66, -16.87, 17.92], [-4.75, -15.02, 17.93], [-4.74, -2.07, 18.16], [-4.72, -4.06, 18.3], [-6.64, -3.77, 18.32], [-4.5, -9.83, 18.4], [-4.8, -6.0, 18.74], [-6.62, -8.47, 18.94], [-2.85, -12.12, 19.32], [-4.75, -14.87, 19.73], [-6.68, -1.53, 20.11], [-4.7, -4.0, 20.3], [-4.97, -0.16, 20.67], [-6.67, -6.19, 20.78], [-4.78, -5.95, 20.74], [-4.78, -7.9, 20.95], [-2.85, -11.96, 21.1], [-2.98, -10.07, 21.01], [-6.69, -8.25, 21.11], [-4.76, -12.3, 21.37], [-4.78, -14.29, 21.49], [-2.85, -13.93, 21.45], [-6.73, -3.16, 21.48], [-4.91, -16.35, 21.81], [-4.9, -1.83, 22.14], [-4.69, -5.26, 22.55], [-6.75, -8.16, 23.0], [-2.92, -11.41, 23.27], [-4.53, -14.49, 23.37], [-4.75, -10.19, 23.65], [-2.92, -16.65, 23.61], [-4.94, -16.3, 23.79], [-6.74, -1.43, 24.67], [-4.64, -5.1, 24.35], [-4.44, -3.37, 24.86], [-4.79, -1.53, 24.54], [-6.59, -5.17, 24.78], [-6.58, -7.26, 24.62], [-4.67, -7.01, 24.93], [-2.99, -13.29, 24.57], [-2.21, -9.07, 25.25], [-4.34, -10.9, 25.73], [-4.79, -16.47, 25.77], [-8.46, -8.22, 6.87], [-8.67, -11.52, 7.21], [-6.55, -14.25, 7.43], [-7.08, -10.18, 7.66], [-8.53, -16.39, 7.76], [-6.66, -15.93, 8.03], [-0.93, -1.06, 7.96], [-2.83, -4.98, 8.61], [-2.84, -3.21, 8.1], [-2.83, -1.37, 8.34], [-0.94, -5.29, 8.31], [-0.95, -7.41, 8.36], [-2.84, -6.95, 8.52], [-8.87, -13.04, 8.64], [-8.44, -9.24, 9.16], [-6.71, -11.75, 9.33], [-6.64, -15.54, 9.78], [-2.84, -1.22, 10.12], [-2.83, -4.78, 10.46], [-0.96, -7.25, 10.68], [-0.81, -3.37, 11.18], [-6.61, -9.49, 11.16], [-8.47, -9.19, 11.06], [-8.53, -11.18, 11.28], [-6.65, -15.19, 11.56], [-6.57, -13.41, 11.52], [-6.64, -11.49, 11.48], [-8.55, -15.59, 11.79], [-2.81, -0.55, 11.9], [-0.94, -0.35, 11.94], [-2.47, -6.49, 11.98], [-2.9, -2.52, 12.32], [-0.92, -4.99, 12.53], [-8.56, -8.63, 12.91], [-6.65, -11.38, 13.32], [-6.68, -15.03, 13.69], [-2.8, -0.52, 13.9], [-8.81, -13.67, 14.24], [-0.96, -2.75, 14.32], [-2.88, -2.46, 14.33], [-2.86, -4.45, 14.47], [-0.95, -8.49, 14.71], [-1.04, -6.64, 14.71], [-0.95, -4.79, 14.72], [-6.66, -8.82, 14.96], [-6.68, -10.81, 15.09], [-8.57, -10.52, 15.11], [-6.91, -16.58, 15.19], [-6.6, -12.75, 15.53], [-8.58, -15.22, 15.74], [-2.85, -1.89, 16.11], [-0.95, -4.64, 16.52], [-8.52, -8.28, 16.9], [-6.7, -10.75, 17.11], [-2.6, -6.93, 17.44], [-8.54, -12.99, 17.52], [-6.62, -12.69, 17.54], [-6.64, -14.69, 17.68], [-2.85, -1.74, 17.92], [-8.46, -16.87, 17.92], [-8.55, -15.02, 17.93], [-0.94, -2.07, 18.16], [-0.92, -4.06, 18.3], [-2.84, -3.77, 18.32], [-8.3, -9.83, 18.4], [-1.0, -6.0, 18.74], [-2.82, -8.47, 18.94], [-6.65, -12.12, 19.32], [-8.55, -14.87, 19.73], [-2.88, -1.53, 20.11], [-0.95, -4.02, 20.3], [-1.15, -0.23, 20.73], [-2.87, -6.21, 20.73], [-1.0, -5.88, 20.76], [-0.96, -7.91, 20.88], [-6.66, -11.94, 21.14], [-6.74, -10.06, 21.01], [-2.85, -8.26, 21.05], [-8.56, -12.24, 21.5], [-8.58, -14.33, 21.53], [-6.68, -13.95, 21.6], [-3.11, -3.05, 21.6], [-8.51, -16.27, 21.94], [-0.85, -1.88, 22.2], [-0.95, -5.31, 22.59], [-2.8, -8.09, 22.89], [-6.47, -11.39, 23.29], [-8.82, -14.38, 23.5], [-8.51, -10.34, 23.72], [-6.8, -16.63, 23.87], [-8.72, -16.13, 24.01], [-2.93, -1.31, 23.87], [-0.9, -4.96, 24.38], [-1.31, -3.22, 24.86], [-1.03, -1.48, 24.17], [-2.72, -5.45, 24.85], [-2.72, -7.41, 24.6], [-0.82, -6.86, 25.21], [-6.61, -13.72, 24.9], [-6.61, -9.04, 25.69], [-8.59, -11.38, 25.66], [-2.07, -15.63, 25.74], [-6.24, -6.24, 37.97], [-4.6, -6.58, 35.76], [-5.28, -5.01, 34.64], [-6.27, -6.28, 33.51], [-4.63, -6.63, 31.36], [-6.27, -6.23, 29.16], [-5.23, -5.0, 27.99], [-4.58, -6.65, 26.95], [-1.27, -7.18, 37.97], [-7.24, -7.52, 35.76], [-7.92, -5.96, 34.64], [-1.31, -7.23, 33.51], [-7.27, -7.57, 31.36], [-1.3, -7.16, 29.21], [-7.9, -5.93, 27.98], [-7.27, -7.6, 27.02], [-3.91, -8.13, 37.97], [-2.27, -8.46, 35.76], [-2.95, -6.9, 34.64], [-3.95, -8.17, 33.51], [-2.3, -8.51, 31.36], [-3.97, -8.15, 29.22], [-2.96, -6.89, 28.11], [-2.3, -8.48, 27.08], [-6.55, -9.07, 37.97], [-4.91, -9.41, 35.76], [-5.59, -7.84, 34.64], [-6.59, -9.11, 33.51], [-4.94, -9.46, 31.36], [-6.58, -9.08, 29.26], [-5.61, -7.82, 28.1], [-4.98, -9.45, 27.01], [-1.59, -10.01, 37.97], [-7.55, -10.35, 35.76], [-8.23, -8.79, 34.64], [-1.62, -10.06, 33.51], [-7.58, -10.4, 31.36], [-1.66, -10.03, 29.26], [-8.27, -8.78, 28.17], [-7.59, -10.29, 27.04], [-4.23, -10.96, 37.97], [-2.59, -11.29, 35.76], [-3.27, -9.73, 34.64], [-4.26, -11.0, 33.51], [-2.62, -11.34, 31.36], [-4.28, -10.99, 29.24], [-3.29, -9.72, 28.12], [-2.55, -11.28, 27.0], [-6.87, -11.9, 37.97], [-5.23, -12.24, 35.76], [-5.91, -10.67, 34.64], [-6.9, -11.94, 33.51], [-5.26, -12.29, 31.36], [-6.88, -11.9, 29.27], [-5.93, -10.66, 28.12], [-5.18, -12.23, 27.02], [-1.91, -12.84, 37.97], [-7.87, -13.18, 35.76], [-8.55, -11.62, 34.64], [-1.94, -12.89, 33.51], [-7.9, -13.23, 31.36], [-1.94, -12.86, 29.28], [-8.56, -11.55, 28.26], [-7.9, -12.95, 27.06], [-4.55, -13.78, 37.97], [-2.91, -14.12, 35.76], [-3.59, -12.56, 34.64], [-4.58, -13.83, 33.51], [-2.94, -14.17, 31.36], [-4.57, -13.8, 29.24], [-3.56, -12.54, 28.12], [-2.8, -14.13, 27.11], [-7.19, -14.73, 37.97], [-5.55, -15.07, 35.76], [-6.23, -13.5, 34.64], [-7.22, -14.77, 33.51], [-5.58, -15.12, 31.36], [-7.17, -14.74, 29.24], [-6.23, -13.44, 28.14], [-5.45, -15.03, 27.01], [-2.22, -15.67, 37.97], [-8.19, -16.01, 35.76], [-8.87, -14.45, 34.64], [-2.26, -15.72, 33.51], [-8.22, -16.06, 31.36], [-2.21, -15.72, 29.24], [-8.8, -14.37, 28.17], [-8.21, -15.84, 27.01], [-4.86, -16.61, 37.97], [-3.22, -16.95, 35.76], [-3.9, -15.39, 34.64], [-4.9, -16.66, 33.51], [-3.25, -17.0, 31.36], [-4.85, -16.68, 29.21], [-3.85, -15.37, 28.18], [-3.21, -16.84, 26.96], [-5.6, -0.58, 37.97], [-3.96, -0.92, 35.76], [-6.54, -16.33, 34.64], [-5.64, -0.62, 33.51], [-3.99, -0.97, 31.36], [-5.59, -0.6, 29.16], [-6.51, -16.26, 28.09], [-3.89, -0.77, 26.98], [-0.64, -1.52, 37.97], [-6.6, -1.86, 35.76], [-7.28, -0.3, 34.64], [-0.67, -1.57, 33.51], [-6.63, -1.91, 31.36], [-0.62, -1.58, 29.09], [-7.22, -0.27, 28.03], [-6.55, -1.72, 26.82], [-3.28, -2.47, 37.97], [-1.64, -2.8, 35.76], [-2.32, -1.24, 34.64], [-3.31, -2.51, 33.51], [-1.67, -2.85, 31.36], [-3.28, -2.5, 29.11], [-2.25, -1.26, 28.0], [-1.56, -2.82, 26.81], [-5.92, -3.41, 37.97], [-4.28, -3.75, 35.76], [-4.96, -2.18, 34.64], [-5.95, -3.45, 33.51], [-4.31, -3.8, 31.36], [-5.95, -3.42, 29.1], [-4.94, -2.13, 28.01], [-4.33, -3.61, 26.85], [-0.96, -4.35, 37.97], [-6.92, -4.69, 35.76], [-7.6, -3.13, 34.64], [-0.99, -4.4, 33.51], [-6.95, -4.74, 31.36], [-0.98, -4.35, 29.07], [-7.54, -3.12, 27.86], [-6.82, -4.76, 26.84], [-3.6, -5.3, 37.97], [-1.96, -5.63, 35.76], [-2.64, -4.07, 34.64], [-3.63, -5.34, 33.51], [-1.99, -5.68, 31.36], [-3.61, -5.27, 29.12], [-2.63, -4.05, 27.88], [-1.99, -5.72, 26.84]], "largest_force_eV_per_A": 0.051}, "notes_on_the_results": {"warnings": ["The Fermi level has reached r²SCAN's own conduction band, whose carriers hold it back, so the barriers are less sure. The edges are read just behind the relaxed atoms.", "The crystals have begun to react or mix, and the values include that. These atoms have lost at least half of their shortest bonds to their own crystal, and are bonded to the other: 3 O of Bi₂Ti₄O₁₁ (from Bi to V)."]}, "run_times": ["structure search with the learned potential PET-MAD and D3 (348 atoms): 1,140 s on 16 vCPUs (AMD EPYC).", "r²SCAN+rVV10 potentials and edges of a bulk crystal in our DFT code (34 atoms): 15 s on 16 vCPUs (AMD EPYC).", "HSE06 band edges of a bulk crystal in our DFT code (34 atoms): 14 s on 60 vCPUs (AMD EPYC).", "r²SCAN+rVV10 relaxation of a slab in our DFT code, 3 runs (144 to 348 atoms): 130 to 2,670 s each on 16 vCPUs (Intel Xeon).", "r²SCAN+rVV10 single point of a slab in our DFT code (348 atoms): 466 s on 60 vCPUs (Intel Xeon).", "r²SCAN+rVV10 single point of a slab in our DFT code, 2 runs (144 to 204 atoms): 46 to 243 s each on 16 vCPUs (Intel Xeon)."]}